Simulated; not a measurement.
{"material": "amorphous Ge₃₇As₁₇Se₄₆", "family": "chalcogenide glasses", "design": {"Ge": 37, "As": 17, "Sb": 0, "Si": 0, "Ga": 0, "chalcogens": {"Se": 100}}, "nominal_atomic_percent": {"Ge": 37, "As": 17, "Se": 46.0}, "method": "One small cell of this glass, which a learned potential quenched from the melt. r²SCAN-D3 in the DFT code relaxed the atoms without spin, in a cell whose volume the potential had set, and HSE06 was run on the result. A gap lies between a cell's highest filled and lowest empty levels at Γ. The gap without tail states leaves about four orbitals per hundred atoms out of each band. The formation energy is from the elements' crystals, with no correction. The quench is many orders of magnitude faster than any real melt's, and the glass has no hydrogen or pores, so a deposited film may be denser or lighter. This composition may crystallise or unmix when it is really melted. In tests r²SCAN-D3 lowered the potential's resting cells by 20 to 75 meV/atom, so the potential's structures are approximate.", "check_against_measurements": "None of these values has been checked against measurements.", "atoms_in_the_cell": {"As": 14, "Ge": 31, "Se": 38}, "shows_crystalline_order": false, "formation_energy_ev_per_atom": -0.097, "r2scan_gap_ev": 0.534, "r2scan_gap_without_tail_states_ev": 1.394, "hse06_gap_ev": 0.823, "hse06_gap_without_tail_states_ev": 1.783, "relaxation": {"converged": true, "steps": 12, "energy_change_ev": -2.219, "largest_force_left_ev_per_angstrom": 0.028}, "structure_from_the_learned_potential": {"cubic_cell_side_angstrom": 13.213, "positions_angstrom": {"As": [[12.797, 12.684, 12.631], [6.419, 1.19, 6.817], [11.854, 3.344, 0.998], [9.813, 11.075, 8.248], [11.17, 11.275, 10.299], [7.547, 10.938, 9.154], [8.303, 0.262, 5.436], [1.585, 12.218, 0.806], [10.244, 8.054, 12.938], [13.003, 6.18, 1.569], [9.215, 6.29, 1.248], [10.993, 6.367, 3.015], [9.915, 4.327, 13.072], [7.093, 0.243, 9.082]], "Ge": [[8.225, 2.624, 0.483], [4.485, 4.337, 9.649], [12.866, 6.14, 12.126], [6.783, 8.474, 12.881], [3.799, 0.011, 4.52], [11.218, 2.916, 3.402], [0.227, 8.618, 1.28], [12.009, 8.955, 9.821], [1.318, 6.054, 9.145], [2.005, 2.533, 2.605], [4.644, 6.685, 11.108], [9.4, 9.579, 6.175], [5.936, 0.638, 11.267], [0.91, 0.331, 2.771], [12.846, 12.712, 9.199], [1.255, 7.665, 4.597], [0.833, 9.534, 7.877], [3.603, 9.189, 0.399], [6.082, 4.352, 6.287], [5.329, 6.117, 1.422], [8.467, 6.509, 4.874], [11.087, 5.381, 10.372], [8.902, 2.479, 4.299], [9.86, 0.159, 7.38], [10.856, 8.817, 3.441], [11.384, 0.945, 0.783], [6.572, 7.675, 7.774], [5.364, 0.411, 1.41], [1.062, 4.702, 3.254], [3.869, 7.551, 7.652], [3.221, 0.68, 0.033]], "Se": [[11.807, 9.524, 5.483], [11.779, 10.235, 1.765], [12.173, 0.589, 7.166], [1.689, 11.658, 8.727], [4.02, 2.308, 3.886], [5.282, 9.148, 11.191], [3.605, 0.542, 10.879], [6.289, 12.137, 12.873], [6.801, 6.105, 12.44], [1.323, 4.733, 11.088], [8.665, 9.852, 13.013], [5.704, 8.625, 1.82], [9.153, 0.425, 0.27], [2.394, 8.198, 9.556], [6.427, 2.828, 12.097], [2.793, 9.088, 6.064], [12.359, 6.243, 8.299], [6.641, 4.921, 8.651], [0.372, 8.539, 12.003], [4.926, 11.817, 3.007], [8.655, 4.137, 6.029], [2.071, 9.205, 2.633], [2.485, 2.906, 0.328], [9.778, 7.521, 10.607], [2.934, 5.91, 4.027], [9.173, 7.352, 7.148], [4.577, 12.889, 6.745], [7.3, 3.161, 2.618], [2.936, 5.185, 7.585], [13.207, 1.135, 10.93], [6.691, 10.177, 7.036], [8.559, 9.329, 3.845], [11.7, 0.4, 3.18], [6.02, 6.813, 5.447], [9.149, 1.402, 9.292], [3.303, 6.673, 0.033], [12.807, 3.837, 4.951], [1.562, 12.508, 4.774]]}}, "structure_relaxed_by_dft": {"cubic_cell_side_angstrom": 13.213, "positions_angstrom": {"As": [[12.915, 12.633, 12.716], [6.744, 1.302, 6.999], [11.97, 3.432, 1.004], [9.936, 10.997, 8.312], [11.057, 11.275, 10.489], [7.653, 10.919, 9.268], [8.619, 0.252, 5.577], [1.749, 12.389, 0.846], [10.156, 7.764, 12.893], [12.676, 6.081, 1.717], [9.038, 6.129, 1.313], [10.707, 6.415, 3.187], [9.901, 4.229, 13.164], [7.239, 0.204, 9.219]], "Ge": [[8.348, 2.483, 0.777], [4.355, 4.307, 9.541], [12.685, 5.569, 11.808], [6.56, 8.359, 12.808], [3.975, 0.297, 4.534], [11.407, 2.887, 3.467], [13.195, 8.456, 1.172], [11.988, 8.941, 9.954], [1.217, 5.873, 8.823], [2.084, 2.774, 2.471], [4.459, 6.527, 11.146], [9.13, 10.109, 5.872], [5.936, 0.573, 11.371], [1.121, 0.512, 2.812], [12.891, 12.537, 9.376], [1.29, 7.837, 4.521], [0.829, 9.474, 7.708], [3.284, 9.089, 0.348], [6.369, 4.328, 6.385], [4.855, 6.045, 1.586], [8.366, 6.792, 4.755], [11.009, 5.287, 9.83], [9.182, 2.586, 4.627], [10.053, 0.116, 7.593], [10.604, 8.942, 3.357], [11.491, 0.945, 0.823], [6.851, 7.717, 7.901], [5.664, 0.443, 1.445], [1.07, 4.873, 3.216], [3.971, 7.596, 7.632], [3.447, 0.805, 0.072]], "Se": [[11.6, 10.057, 5.151], [11.48, 10.079, 1.447], [12.332, 0.55, 7.353], [1.725, 11.494, 8.855], [4.103, 2.559, 3.76], [5.082, 8.928, 11.066], [3.658, 0.693, 10.855], [6.316, 11.988, 12.803], [6.594, 6.014, 12.439], [1.337, 4.528, 10.725], [8.564, 9.566, 12.941], [5.405, 8.583, 1.726], [9.236, 0.291, 0.522], [2.144, 8.039, 9.433], [6.562, 2.69, 12.34], [2.85, 9.154, 6.013], [12.313, 6.07, 7.864], [6.649, 4.577, 8.82], [0.262, 8.208, 11.964], [4.897, 11.927, 3.078], [8.952, 4.369, 6.175], [1.758, 9.34, 2.511], [2.58, 3.032, 0.201], [9.857, 7.476, 10.438], [2.972, 6.056, 3.967], [9.324, 7.732, 6.823], [4.682, 0.119, 6.798], [7.489, 3.05, 2.976], [3.114, 5.183, 7.431], [0.109, 1.046, 11.011], [6.39, 10.23, 7.371], [8.286, 9.359, 3.547], [11.951, 0.389, 3.193], [5.964, 6.872, 5.643], [9.25, 1.357, 9.503], [2.97, 6.549, 13.213], [12.95, 3.907, 4.977], [1.723, 12.903, 4.93]]}}, "run_times": ["a learned potential's quench at 0.5 K/ps in LAMMPS, 4 melts to a run, 4 runs (400 atoms): 6,280 to 6,786 s each on 4 vCPUs (AMD EPYC).", "a learned potential's quench of 6 small cells in LAMMPS (81 atoms): 283 s on 4 vCPUs (AMD EPYC).", "r²SCAN-D3 relaxation, 6 runs (81 to 83 atoms): 111 to 457 s each on 16 vCPUs (AMD EPYC, Intel Xeon).", "r²SCAN-D3 single point, 6 runs (81 to 83 atoms): 11 to 26 s each on 16 vCPUs (AMD EPYC, Intel Xeon).", "HSE06 single point, 6 runs (81 to 83 atoms): 32 to 106 s each on 16 vCPUs (AMD EPYC, Intel Xeon)."]}